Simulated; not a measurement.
{"formula": "Ba2YTaO6", "space_group": "C2/m", "property": "elastic stiffness", "method": {"name": "r²SCAN, from the stresses under small strains with the atoms relaxed, at 0 K", "program": "dft", "known_error": "In our tests of r²SCAN on semiconductors and insulators without moments, the bulk modulus was typically 6% from the measured one (167 crystals), and the shear modulus 4%, mostly too high (57)."}, "notes": ["The values leave out spin–orbit coupling.", "The remaining notes are on the crystal's structure and ground state.", "In a wide-gap oxide of Ti, V, Nb, Ta, Mo or W, the gap in r²SCAN is typically 0 to 15% below the measured edge of absorption, by our tests."], "caution": "Some of these results are doubtful; see the notes after them.", "structure": {"cell": {"a": 10.344, "b": 5.973, "c": 5.989, "beta": 125.33}, "sites": [["Ba", "4i", 0.2498, 0, 0.7489], ["Y", "2a", 0, 0, 0], ["Ta", "2d", 0, 0.5, 0.5], ["O", "4i", 0.2647, 0, 0.2299], ["O", "8j", 0.0178, 0.2641, 0.2829]], "relaxed_in": "r²SCAN", "starting_structure": "a guess, made by putting other elements into another crystal's structure, and relaxing or resizing it with learned potentials"}, "values": {"bulk_modulus_GPa": null, "shear_modulus_GPa": null, "young_modulus_GPa": null, "poisson_ratio": null, "elastically_stable": null, "elastic_constants_GPa": null, "density_g_per_cm3": 7.05}, "ground_state": {"method": "r²SCAN", "program": "dft", "energy_above_hull_meV_per_atom": 0, "magnetic_order": "none"}, "notes_on_the_results": {"notes": ["A strain of about 1% moves atoms by up to 0.26 Å, too far for the stresses to be taken as linear in it, so there are no reliable elastic constants. The crystal is very soft along that motion, or unstable. Atoms of the site O2, counting that element's sites in the structure's order, move furthest, one of them roughly along [112], under the strain ε₅ = +1.5%, ε₆ = −1.5% (x along a and y in the plane of a and b).", "A linear fit to the stresses all the same gives, in GPa, C₁₁ = 258, C₁₂ = 84.1, C₁₃ = 97.9, C₂₂ = 249, C₂₃ = 104, C₃₃ = 252, C₄₄ = 64.9, C₅₅ = 67.0, C₆₆ = 71.7, C₁₅ = 3.4, C₂₅ = −6.3, C₃₅ = −1.8, C₄₆ = −2.3 (atoms relaxed under strains of about 1%, x along a and y in the plane of a and b). Hill's mean of those gives a bulk modulus of 148 GPa and a shear modulus of 71.9 GPa. These numbers may be far off, and don't count as results."]}, "run_times": {"this_property": ["r²SCAN relaxation in a fixed cell for the elastic constants, 8 runs (10 atoms, 5×5×5 k-mesh): from 5 s (3 steps) to 22 s (7 steps) on 16 vCPUs, summing to 1.8 min."]}}